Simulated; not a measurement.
{"series": "Adsorption of compounds of Al on bare β-Si₃N₄(0001), beyond DFT", "what_changes": "the ligands", "about": "These values are gathered from the members' own records, and the series may have further members that aren't given here. A pair of members is compared in the methods that have both. The methods disagree on it if two put it in opposite orders, each by more than any stated margin, and it's otherwise too close to tell if one is within that margin. Signs are counted likewise. A percentage is null where the mean size is within the margin. Agreement between methods doesn't show that they're right.", "quantities": [{"quantity": "adsorption energy, in eV", "methods_and_checks": ["Plane-wave PAW DFT, with one adsorbate in a periodic slab's cell. A learned potential proposed the poses, r²SCAN+rVV10 relaxed the best, and the other functionals took its lowest structure, which they relaxed again on metals and left as it was elsewhere, so another form may be lower in them. Each value is for the lowest structure found in which the adsorbate stays whole, counted from the clean slab and the free adsorbate, and is negative for binding. A member that reacted in every start, or in effect in its lowest structure, is missing. Reactions weren't searched for and no barrier was calculated, so a member with no remark on a lower product may be only metastable too. Members can also differ in their cell, as each one's coverage shows, and unlike surfaces in their slab's thickness and in how fully they're ended. The methods beyond DFT are single points on r²SCAN+rVV10's structures. The RPA takes the whole slab and PBEsol's orbitals, and rSE adds renormalised single excitations. A CCSD(T)-corrected value is RPA+rSE's on the slab, or failing that r²SCAN+rVV10's, plus CCSD(T)'s difference from it on a capped cluster."], "members": [{"member": "AlCl3", "note": "0.7 per nm²; Al bonded to the surface's N at 1.79 Å; counted from a metastable form of the clean slab; counted from the monomer, though its vapour can be largely dimers; the search also met a lower product of a reaction, at -5.77 eV in r²SCAN+rVV10; in r²SCAN+rVV10 its class is unchecked against measurements; in CCSD(T) its class is unchecked against measurements", "CCSD(T)-corrected": -4.12, "RPA+rSE": -3.97, "RPA": -3.93, "r²SCAN+rVV10": -4.21, "rev-vdW-DF2": -3.83, "RPBE-D3": -3.63, "HSE06-D3": -4.51, "ωB97M-V": -4.28}, {"member": "AlMe2Cl", "note": "0.7 per nm²; Al bonded to the surface's N at 1.79 Å; counted from a metastable form of the clean slab; counted from the monomer, though its vapour can be largely dimers; the search also met a lower product of a reaction, at -7.14 eV in r²SCAN+rVV10; in r²SCAN+rVV10 its class is unchecked against measurements; in CCSD(T) its class is unchecked against measurements", "CCSD(T)-corrected": -4.11, "RPA+rSE": -3.93, "RPA": -3.87, "r²SCAN+rVV10": -4.18, "rev-vdW-DF2": -3.77, "RPBE-D3": -3.54, "HSE06-D3": -4.43, "ωB97M-V": -4.22}, {"member": "AlMe3", "note": "0.7 per nm²; Al bonded to the surface's N at 1.87 Å; counted from a metastable form of the clean slab; counted from the monomer, though its vapour can be largely dimers; the search also met a lower product of a reaction, at -8.10 eV in r²SCAN+rVV10; in r²SCAN+rVV10 its class is unchecked against measurements; in CCSD(T) its class is unchecked against measurements", "CCSD(T)-corrected": -2.79, "RPA+rSE": -2.63, "RPA": -2.5, "r²SCAN+rVV10": -2.98, "rev-vdW-DF2": -2.61, "RPBE-D3": -2.38, "HSE06-D3": -3.17, "ωB97M-V": -2.86}], "agreement": {"margin": 0.05, "all methods": {"on_each_member's_sign": {"agree": 3, "disagree": 0}, "on_each_pair's_order": {"agree": 2, "disagree": 0, "too_close_to_tell": 1}}, "RPA+rSE against CCSD(T)-corrected": {"on_each_member's_sign": {"agree": 3, "disagree": 0}, "on_each_pair's_order": {"agree": 2, "disagree": 0, "too_close_to_tell": 1}, "mean_difference": 0.163, "mean_absolute_difference_as_percent_of_the_mean_size": 4.4, "mean_absolute_difference_in_changes_between_members_as_percent_of_their_mean_size": 2.3}, "RPA against CCSD(T)-corrected": {"on_each_member's_sign": {"agree": 3, "disagree": 0}, "on_each_pair's_order": {"agree": 2, "disagree": 0, "too_close_to_tell": 1}, "mean_difference": 0.24, "mean_absolute_difference_as_percent_of_the_mean_size": 6.5, "mean_absolute_difference_in_changes_between_members_as_percent_of_their_mean_size": 7.5}, "r²SCAN+rVV10 against CCSD(T)-corrected": {"on_each_member's_sign": {"agree": 3, "disagree": 0}, "on_each_pair's_order": {"agree": 2, "disagree": 0, "too_close_to_tell": 1}, "mean_difference": -0.117, "mean_absolute_difference_as_percent_of_the_mean_size": 3.2, "mean_absolute_difference_in_changes_between_members_as_percent_of_their_mean_size": 9.0}, "rev-vdW-DF2 against CCSD(T)-corrected": {"on_each_member's_sign": {"agree": 3, "disagree": 0}, "on_each_pair's_order": {"agree": 2, "disagree": 0, "too_close_to_tell": 1}, "mean_difference": 0.27, "mean_absolute_difference_as_percent_of_the_mean_size": 7.4, "mean_absolute_difference_in_changes_between_members_as_percent_of_their_mean_size": 12.0}, "RPBE-D3 against CCSD(T)-corrected": {"on_each_member's_sign": {"agree": 3, "disagree": 0}, "on_each_pair's_order": {"agree": 2, "disagree": 0, "too_close_to_tell": 1}, "mean_difference": 0.49, "mean_absolute_difference_as_percent_of_the_mean_size": 13.3, "mean_absolute_difference_in_changes_between_members_as_percent_of_their_mean_size": 12.0}, "HSE06-D3 against CCSD(T)-corrected": {"on_each_member's_sign": {"agree": 3, "disagree": 0}, "on_each_pair's_order": {"agree": 2, "disagree": 0, "too_close_to_tell": 1}, "mean_difference": -0.363, "mean_absolute_difference_as_percent_of_the_mean_size": 9.9, "mean_absolute_difference_in_changes_between_members_as_percent_of_their_mean_size": 5.3}, "ωB97M-V against CCSD(T)-corrected": {"on_each_member's_sign": {"agree": 3, "disagree": 0}, "on_each_pair's_order": {"agree": 2, "disagree": 0, "too_close_to_tell": 1}, "mean_difference": -0.113, "mean_absolute_difference_as_percent_of_the_mean_size": 3.1, "mean_absolute_difference_in_changes_between_members_as_percent_of_their_mean_size": 6.8}}}]}